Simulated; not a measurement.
{"formula": "RaPdF6", "space_group": "R-3m", "property": "electric field gradients and quadrupole couplings", "method": {"name": "r²SCAN", "program": "dft", "known_error": "In our tests on 74 crystals, 83 quadrupole couplings of various elements lay typically 10% from the measured ones, and within 25% four times in five, though small ones can be far off."}, "notes": ["The gradients are for atoms at rest. Vzz is the tensor's principal value of largest size.", "We haven't compared a gradient at Ra with measurement, so the known error doesn't cover it.", "The values leave out spin–orbit coupling.", "The remaining notes are on the crystal's structure and ground state.", "Rough estimates, from structures that learned potentials relaxed, put some other structures of this formula higher, and DFT didn't calculate them.", "Nearly all the compounds of Ra from which the hull is built are copies of like elements' compounds, so a missing competing phase is likelier than usual.", "In our tests on compounds of Rh, Ir, Pd, Pt or Au with oxygen or a halogen, the gap in r²SCAN was typically 30 to 50% narrower than HSE06's, which may itself be too wide."], "values": {"sites": {"Ra": {"Vzz_1e21_V_per_m2": 0.82, "asymmetry": 0.0}, "Pd": {"Vzz_1e21_V_per_m2": null}, "F": {"Vzz_1e21_V_per_m2": 21.6, "asymmetry": 0.16, "Vzz_axis": "towards a neighbouring Pd"}}}, "structure": {"cell": {"a": 7.601, "c": 7.336}, "sites": [["Ra", "3a", 0, 0, 0], ["Pd", "3b", 0, 0, 0.5], ["F", "18h", 0.1154, 0.8846, 0.6591]], "relaxed_in": "r²SCAN", "starting_structure": "a guess, made by putting other elements into another crystal's structure, with its cell estimated from like compounds, by learned potentials and a fit to DFT's volumes"}, "ground_state": {"method": "r²SCAN", "program": "dft", "energy_above_hull_meV_per_atom": 0, "magnetic_order": "none"}, "notes_on_the_results": {"notes": ["In 10²¹ V/m², Vzz comes out as +1.66 (asymmetry 0.00) at Pd. That isn't given as a value, since it's what is left of large parts that cancel, on which our codes have disagreed.", "By Löwdin's projections, F's p orbital along the axis of Vzz holds 1.64 electrons, and the two across it 1.95 each on average. These counts move charge from anions to cations, so they compare only between sites with like neighbours, and to about 0.03 electron. In our tests such counts followed large changes of a gradient, but not always those of about 10%."]}, "run_times": {"this_property": ["r²SCAN single point with electric field gradients (8 atoms, 320 k-points): 9 s on 4 vCPUs (Intel Xeon).", "r²SCAN single point (8 atoms, 320 k-points): 15 s on 4 vCPUs (Intel Xeon).", "Together these used 96 vCPU-seconds."]}}